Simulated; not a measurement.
{"subject": "Segregation of C to the Σ9 (221)[1-10] symmetric tilt boundary of Rh (fcc)", "series": ["Guests at the Σ9 (221)[1-10] symmetric tilt boundary of Rh (fcc), in which the guest changes", "C at the grain boundaries of Rh (fcc), in which the boundary changes", "C at the Σ9 (221)[1-10] symmetric tilt boundary of fcc metals, in which the host changes"], "method": "Plane-wave PAW r²SCAN, at a cutoff of 450 eV, with no spin–orbit coupling, zero-point energy or entropy. The periodic cell has 152 sites and one guest for every 0.87 nm² of the boundary, 9.7 Å from its images. Its size is fixed, and its second boundary, whose atoms are held, is 12.3 Å away. The learned potential PET-MAD proposed forms at the boundary from 56 starts. r²SCAN relaxed 7 of those forms, mostly the likeliest to be lowest. The perfect crystal, in a cell of 108 sites, was searched likewise. The starts had the guest both on sites and in holes, and an atom that it replaces goes to the perfect crystal. A guest beside a vacancy wasn't tried, and a large one may lie lower there. Relaxations ran to 0.015 eV/Å, looser than the program's default, on 4 k-points with a Gaussian smearing of 0.25 eV. Each energy is a single point on 28 k-points, at a smearing of 0.15 eV, with a search for lower electronic states, extrapolated to no smearing. In those the program solves a few k-points and interpolates to the rest, which isn't its default, and the search's trials take a coarser mesh. The other cells' meshes are about as dense. The other methods are such single points on r²SCAN's lowest structures, scaled to their own volume of Rh: PBEsol (390 eV, lengths × 0.9943) and RPBE (390 eV, lengths × 1.0142). Neighbours are an element's atoms up to 1.25 times as far as its nearest. A segregation energy is a form's energy less that of the guest's lowest form in the perfect crystal, so a negative one means that the boundary binds it. Whether the guest would dissolve or precipitate isn't tested.", "known_errors": "In our tests on 14 cases in metals, twice the area moved the lowest segregation energy by 0.04 eV on average (6% of the mean size, and at most 0.20 eV), and the change in the work of separation by 0.05 eV on average (5% of the mean size, and at most 0.39 eV). Harder searches on other potentials found a form over 0.05 eV lower, in the bulk or at the boundary, in none of 40 random cases, and on the faces in 1 of 40.", "lab_check": "This sort missed its lab check, of segregation energies in metals. Differences between guests' enthalpies in one metal were off by 0.43 eV, or 139% of their measured size. The median of three of our higher-energy boundaries stood for a polycrystal. Ours is the lowest site's energy at 0 K, while a measurement is made hot, and averages over many sites.", "clean_boundary": {"method": "r²SCAN", "crystal": "fcc", "sigma": 9, "disorientation_deg": 38.94, "energy_J_m2": 1.179, "excess_volume_A": 0.27, "work_of_separation_J_m2": 3.84, "roomiest_hole_radius_A": 2.08, "roomiest_hole_radius_in_the_bulk_A": 1.9, "repeat_in_coincidence_cells": 1, "found_by": "A search of 1,850 trials on interatomic potentials, ranked by the learned PET-MAD, varied the grains' slide, the boundary's number of atoms and its repeat, at the crystal's composition. r²SCAN relaxed the lowest candidates, and this is the lowest of those that ended soundly, or the simplest that ties with it."}, "in_the_perfect_crystal": [{"form": "interstitial", "r²SCAN": {"nearest_site_of_the_clean_cell_A": 1.9, "guest_to_neighbours_A": {"Rh": [2.0, 2.0, 2.0, 2.0, 2.0, 2.0]}, "guest_Voronoi_volume_A3": 8.0, "largest_move_of_the_host_A": 0.1, "guest_Bader_charge_e": -0.59}}, {"form": "off its site, with one Rh site left empty 1.9 Å away", "r²SCAN": {"site_without_the_guest": {"neighbours": "12 Rh at a mean 2.69 Å", "Voronoi_volume_A3": 13.7}, "guest_off_that_site_A": 1.86, "guest_to_neighbours_A": {"Rh": [1.96, 1.96, 1.96, 1.96, 2.0]}, "guest_Voronoi_volume_A3": 10.8, "largest_move_of_the_host_A": 0.08, "guest_Bader_charge_e": -0.52, "above_the_lowest_eV": 1.32}}], "at_the_boundary": [{"form": "interstitial, 1.0 Å from the plane", "such_places_per_nm2": 9.23, "r²SCAN": {"nearest_site_of_the_clean_cell_A": 1.85, "guest_to_neighbours_A": {"Rh": [1.97, 2.0, 2.02, 2.02, 2.02]}, "guest_Voronoi_volume_A3": 10.3, "largest_move_of_the_host_A": 0.15, "guest_Bader_charge_e": -0.51, "segregation_energy_eV": -0.65}}, {"form": "interstitial, 0.5 Å from the plane", "such_places_per_nm2": 9.23, "r²SCAN": {"nearest_site_of_the_clean_cell_A": 1.95, "guest_to_neighbours_A": {"Rh": [2.07, 2.08, 2.08, 2.08, 2.16, 2.17]}, "guest_Voronoi_volume_A3": 9.5, "largest_move_of_the_host_A": 0.15, "guest_Bader_charge_e": -0.59, "segregation_energy_eV": -0.44}}, {"form": "interstitial, 2.3 Å from the plane", "such_places_per_nm2": 9.23, "r²SCAN": {"nearest_site_of_the_clean_cell_A": 1.85, "guest_to_neighbours_A": {"Rh": [2.0, 2.0, 2.01, 2.02, 2.02, 2.03]}, "guest_Voronoi_volume_A3": 8.2, "largest_move_of_the_host_A": 0.18, "guest_Bader_charge_e": -0.57, "segregation_energy_eV": -0.21}}, {"form": "interstitial, 0.3 Å from the plane", "such_places_per_nm2": 9.23, "r²SCAN": {"nearest_site_of_the_clean_cell_A": 2.01, "guest_to_neighbours_A": {"Rh": [1.98, 2.01, 2.02, 2.09, 2.09]}, "guest_Voronoi_volume_A3": 9.8, "largest_move_of_the_host_A": 0.09, "guest_Bader_charge_e": -0.54, "segregation_energy_eV": -0.21}}, {"form": "interstitial, 3.0 Å from the plane", "such_places_per_nm2": 9.23, "r²SCAN": {"nearest_site_of_the_clean_cell_A": 1.86, "guest_to_neighbours_A": {"Rh": [1.98, 2.0, 2.0, 2.0, 2.0, 2.01]}, "guest_Voronoi_volume_A3": 8.0, "largest_move_of_the_host_A": 0.12, "guest_Bader_charge_e": -0.6, "segregation_energy_eV": -0.07}}, {"form": "interstitial, 3.6 Å from the plane", "such_places_per_nm2": 9.23, "r²SCAN": {"nearest_site_of_the_clean_cell_A": 1.87, "guest_to_neighbours_A": {"Rh": [1.99, 1.99, 2.0, 2.0, 2.02, 2.02]}, "guest_Voronoi_volume_A3": 8.0, "largest_move_of_the_host_A": 0.14, "guest_Bader_charge_e": -0.58, "segregation_energy_eV": -0.04}}], "lowest_form": {"segregation_energy_eV": {"r²SCAN": -0.65, "PBEsol": -0.65, "RPBE": -0.5}, "agreement": "The methods agree on the sign. In r²SCAN, PBEsol and RPBE the boundary binds the guest. They span 0.15 eV, or 23% of the largest."}, "cohesion": {"method": "The cell is parted at the weakest cut that was found for the clean boundary (others may be as weak) by 13 Å of vacuum, with a dipole correction, and relaxed. The change in the work of separation is the guest's energy on the faces less that in its lowest form at the boundary (Rice and Wang's measure), so a positive one strengthens it and a negative one embrittles it. This is ideal brittle parting, with no plasticity, and it matters only as far as the guest gathers there. r²SCAN relaxed 3 of the potential's forms on the faces.", "lab_check": "This sort passed its lab check, of the sign of a guest's effect on cohesion in metals. Most of those measurements are loose, and the size of the change is unchecked.", "doubts": ["Some of these results are doubtful; see the notes after them."], "with_the_guest_in_its_lowest_form_on_or_just_under_either_face": {"form": "added, 0.5 Å beneath the outermost plane of a face, though open to the vacuum", "r²SCAN": {"guest_to_neighbours_A": {"Rh": [1.91, 1.93, 1.98, 1.99]}, "largest_move_of_the_host_A": 0.12, "guest_Bader_charge_e": -0.48, "change_in_work_function_eV": 0.07, "segregation_energy_eV": -0.96}, "change_in_work_of_separation_eV_per_guest": {"r²SCAN": -0.31, "PBEsol": -0.28, "RPBE": -0.32}, "at_this_coverage": {"r²SCAN": {"J_m2": -0.06, "percent_of_the_clean_work": -1.5}}, "agreement": "The methods agree on the sign. In r²SCAN, PBEsol and RPBE it lowers the work of separation of the boundary. They span 0.04 eV, or 12% of the largest."}, "with_the_guest_left_where_that_cut_finds_it": "the same form", "notes_on_the_results": {"doubts": ["In r²SCAN, on the faces, the cell without the guest is magnetic, which may be an artefact."]}}, "structure": {"about": "The lowest form at the boundary, relaxed in r²SCAN, in Å, from the guest outwards. The boundary is normal to z.", "cell": [[5.375, 8.062, 0.0], [-5.375, 8.062, 0.0], [0.0, 0.0, 24.61]], "atoms": "C 0.00 0.00 0.00; Rh 0.00 1.83 -0.75; Rh 0.00 -1.94 0.48; Rh 1.38 -0.45 -1.40; Rh -1.39 -0.45 -1.40; Rh 0.00 0.09 2.02; Rh 1.37 2.28 1.53; Rh -1.38 2.28 1.53; Rh 2.70 -1.85 0.44; Rh -2.71 -1.85 0.44; Rh 2.71 1.76 -0.72; Rh -2.72 1.77 -0.72; Rh 2.69 0.08 2.06; Rh -2.70 0.08 2.06; Rh 0.00 -2.72 -2.09; Rh 0.00 0.91 -3.33; Rh 1.35 -2.25 2.68; Rh -1.36 -2.25 2.68; Rh 1.36 -4.01 -0.19; Rh -1.36 -4.01 -0.19; Rh 4.04 -0.44 -1.40; Rh -4.04 -0.44 -1.40; Rh 1.34 4.09 -0.17; Rh -1.34 4.09 -0.17; Rh 2.68 -2.68 -2.06; Rh -2.69 -2.68 -2.06; Rh 1.35 3.13 -2.68; Rh -1.35 3.13 -2.68; Rh -2.68 0.90 -3.29; Rh 2.68 0.90 -3.29; Rh 1.33 -1.34 -3.96; Rh -1.34 -1.34 -3.96; Rh 1.34 1.37 3.98; Rh -1.34 1.37 3.98; Rh 0.00 -0.88 4.59; Rh 0.00 3.62 3.34; Rh 2.68 -0.88 4.58; Rh -2.69 -0.87 4.58; Rh 0.00 -4.44 3.34; Rh 2.69 3.62 3.34; Rh -2.69 3.62 3.34; Rh 0.00 5.38 -2.07; Rh 1.34 -4.94 -2.67; Rh -1.35 -4.94 -2.67; Rh 4.03 -1.33 -3.95; Rh -4.03 -1.33 -3.95; Rh 0.00 -3.60 -4.58; Rh 4.03 1.37 3.98; Rh 1.34 2.25 -5.20; Rh -1.35 2.25 -5.20; Rh -4.03 1.37 3.98; Rh 0.00 0.03 -5.84; Rh 1.33 -5.82 1.52; Rh -1.34 -5.82 1.52; Rh 1.34 -3.10 5.22; Rh -1.35 -3.10 5.22; Rh 0.00 6.24 0.42; Rh 0.00 -6.32 -0.72; Rh 0.00 4.48 -4.57; Rh 2.68 -3.59 -4.58; Rh -2.69 -3.59 -4.58; Rh 2.69 0.03 -5.83; Rh -2.69 0.03 -5.83; Rh 0.00 2.71 5.87; Rh 1.33 5.81 2.67; Rh -1.34 5.81 2.67; Rh 1.34 0.45 6.49; Rh -1.35 0.45 6.49; Rh 1.34 -2.23 -6.46; Rh -1.35 -2.23 -6.46; Rh 2.69 2.71 5.87; Rh -2.69 2.71 5.87; Rh 1.34 4.96 5.22; Rh -1.35 4.96 5.22; Rh 0.00 -1.77 7.13; Rh 4.03 0.45 6.49; Rh -4.04 0.45 6.49; Rh 2.68 -1.77 7.12; Rh -2.69 -1.77 7.12; Rh 0.00 -7.16 -3.29; Rh 1.34 -5.82 -5.20; Rh -1.35 -5.82 -5.20; Rh 0.00 -5.35 5.87; Rh 0.00 3.60 -7.11; Rh 1.34 1.37 -7.74; Rh -1.35 1.37 -7.74; Rh 0.00 -7.99 2.06; Rh 0.00 -0.87 -8.34; Rh 0.00 -4.47 -7.11; Rh 2.68 3.59 -7.11; Rh -2.69 3.59 -7.11; Rh 0.00 7.18 4.58; Rh 0.00 1.82 8.36; Rh 1.34 5.84 -6.45; Rh -1.35 5.84 -6.45; Rh 2.69 -0.87 -8.34; Rh -2.69 -0.87 -8.34; Rh 1.34 -3.99 7.75; Rh -1.35 -3.99 7.75; Rh 4.03 1.37 -7.74; Rh -4.03 1.37 -7.74; Rh 1.34 4.08 7.75; Rh -1.34 4.08 7.75; Rh 2.68 1.82 8.37; Rh -2.69 1.82 8.37; Rh 1.34 -0.42 9.03; Rh -1.35 -0.42 9.03; Rh 0.00 6.30 7.12; Rh 1.34 -3.12 -8.99; Rh -1.35 -3.12 -8.99; Rh 4.03 -0.42 9.02; Rh -4.03 -0.42 9.02; Rh 0.00 -8.03 -5.83; Rh 0.00 -2.65 9.65; Rh 0.00 2.76 -9.66; Rh 1.34 4.94 -8.98; Rh -1.35 4.94 -8.98; Rh 1.34 0.42 -10.25; Rh -1.35 0.42 -10.25; Rh 2.69 -2.65 9.66; Rh -2.69 -2.65 9.66; Rh 2.69 2.76 -9.66; Rh -2.69 2.76 -9.66; Rh 0.00 -6.25 8.37; Rh 1.34 3.16 10.25; Rh -1.35 3.16 10.25; Rh 0.00 -1.74 -10.80; Rh 0.00 0.91 10.90; Rh 0.00 7.19 -8.34; Rh 4.03 0.42 -10.25; Rh -4.03 0.42 -10.25; Rh 0.00 -5.31 -9.66; Rh 0.00 5.41 9.65; Rh 2.69 -1.74 -10.80; Rh 2.68 0.91 10.90; Rh -2.69 -1.74 -10.80; Rh -2.69 0.91 10.90; Rh 1.34 -4.90 10.26; Rh -1.35 -4.90 10.26; Rh 1.34 -1.27 11.58; Rh -1.35 -1.27 11.58; Rh 1.34 2.29 -11.89; Rh -1.35 2.29 -11.89; Rh 4.03 -1.27 11.58; Rh -4.03 -1.27 11.58; Rh 0.00 6.32 -10.80; Rh 0.00 -3.61 12.16; Rh 0.00 4.45 12.16; Rh 2.69 -3.61 12.16; Rh -2.69 -3.61 12.16; Rh 0.00 -7.15 10.90; Rh 1.34 -5.77 -11.89; Rh -1.35 -5.77 -11.89"}, "run_times": ["relaxations with the learned potential PET-MAD, which propose the guest's sites, 3 runs (108 to 152 atoms): 63 to 297 s each on 16 vCPUs (AMD EPYC, Intel Xeon).", "r²SCAN relaxation, 13 runs (108 to 153 atoms): 100 to 1,061 s each on 8 vCPUs (AMD EPYC, Intel Xeon).", "r²SCAN single point, with a search for lower electronic states, in the DFT code, 11 runs (108 to 153 atoms): 33 to 71 s each on one H200.", "PBEsol stresses of the perfect crystal, for its lattice, in the DFT code (1 atoms): 6 s on 16 vCPUs (AMD EPYC).", "PBEsol single point, with a search for lower electronic states, in the DFT code (109 atoms): 24 s on one H100.", "PBEsol single point, with a search for lower electronic states, in the DFT code, 5 runs (108 to 153 atoms): 22 to 28 s each on one H200.", "RPBE stresses of the perfect crystal, for its lattice, in the DFT code (1 atoms): 5 s on 16 vCPUs (AMD EPYC).", "RPBE single point, with a search for lower electronic states, in the DFT code, 6 runs (108 to 153 atoms): 19 to 33 s each on one H200.", "r²SCAN single point, with a search for lower electronic states, in the DFT code (152 atoms): 1,480 s on 16 vCPUs (AMD EPYC).", "r²SCAN relaxation, 3 runs (152 atoms): 33 to 47 s each on one H200.", "r²SCAN relaxation, 2 runs (153 atoms): 1,268 to 1,940 s each on 16 vCPUs (AMD EPYC, Intel Xeon).", "r²SCAN relaxation, in which at least one calculation stopped for want of memory: 1,828 s on 16 vCPUs (AMD EPYC)."]}